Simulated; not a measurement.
{"reaction": "ZnCl2 + SiH4 → Zn(SiH3)Cl + HCl", "what": "Silylation in the gas: the SiH3 of SiH4 takes the place of Cl on Zn, and that leaves with its H.", "about": "One reaction of two uncharged molecules in the gas. The first is a precursor for atomic layer or chemical vapour deposition, a fragment of one or the product of its earlier exchanges, and the other a co-reactant, etchant, by-product or radical that it may meet. Such reactions run where doses overlap, and are only analogues of those on a surface. The reaction was listed by rule, so the same pair may react faster in another way, and its molecules may never have been made. Each is taken as a monomer, though some, such as BH3 and many of Al's, dimerise. Formulas show which atoms are joined, and no multiple bonds.", "method": {"program": "PySCF 2.15.1, in Gaussian basis sets with density fitting. Elements beyond Kr have scalar-relativistic core potentials, and lighter ones no relativity.", "search": "The learned potential OrbMol-v2 searched each molecule's shapes, conformers and spins. It sought the path from random guesses with the bonds half made, and by drawing the free molecules together, and followed each saddle down on both sides. Isomers of one complex are taken to interconvert freely.", "structures": "The lowest few forms of each molecule and the lowest path's saddles were relaxed in ωB97X-D3(BJ), in def2-TZVP with def2-SVP on C and H. So were that path's intermediates, and the reactants' complex and the deepest one where the potential binds them by over 34 kJ/mol, in one whole spin. That functional also gave the harmonic vibrations (by finite differences), the dipoles, the Mayer bond orders and the Hirshfeld charges, whose free atoms are spherical, spin-restricted Hartree–Fock ones.", "energies": "Single points on those structures in def2-TZVPD, with no counterpoise correction. ωB97M-V is the main method, and each molecule has the spin that is lowest in it. Open shells are unrestricted, and so is a singlet saddle, pair's complex or molecule with a partly filled d shell, where ωB97X-D3(BJ) finds that lower. Those states were tested for stability only in that functional, from which the others start. The d⁰ molecules of Cr, Ru and Os were tested too, unless a doubt says otherwise, but are taken as open shells only where all four functionals prefer that by 8 kJ/mol or more, since exact exchange favours it. Other singlet molecules are restricted and untested. r²SCAN has no exact exchange, and usually puts barriers too low. Spin–orbit coupling is left out, but for the levels of free O, OH and halogen atoms, which are from separate first-order PBE0 runs in our DFT code.", "CCSD(T)": "On restricted Hartree–Fock orbitals with a frozen core, in def2-TZVPP, plus MP2's change on going to def2-QZVPP. It isn't extrapolated to a complete basis. Transition metals' outer s and p shells, and the d shells of Ga to Br and In to I, are correlated in these valence bases with no counterpoise correction, which overbinds their saddles and complexes (by up to 26 kJ/mol, or 39%, in a few tests in MP2).", "thermal_terms": "Ideal gases at 1 bar, of rigid rotors with unscaled harmonic vibrations, each in one conformer. The entropy of modes under about 100 cm⁻¹ is damped by Grimme's formula. All the methods share these terms.", "rates": "Transition-state theory from the free reactants over each saddle, with Eckart's tunnelling. That is in series with their meeting, as hard spheres 5 Å across, and with the products' parting, by detailed balance with such a meeting (or for a single product, with its falling apart at kT/h). They're forward rates, in the limit of high pressure, with any complex in a steady state. An error of 10 kJ/mol changes one eightfold at 300 °C. The shared entropies' error can be tenfold too, and isn't in the spread."}, "known_errors": ["Against measurements on small molecules, ωB97M-V missed three of our five marks. Its reaction enthalpies are off by 7 kJ/mol on average (8%) in 27 cases with no transition metal, which passed, and by 20 (24%) in 14 with one, which missed. Its 16 rates of abstraction are off threefold on average, which passed. Its 12 other rates are off twentyfold, and their changes between like cases by 106%, which missed. The worst are its only two of transition metals: Ti(NMe2)4 with NH3 is ten million times too slow, for no known reason, and Fe(CO)4 with H2, which changes spin, 20,000 times too fast. Its 20 activation energies are off by 7 kJ/mol (42%), which missed. In that order CCSD(T), which lacks that Ti case, is off by 6%, 16%, elevenfold, eightfold and 21%. Four more cases have no calculated rate. Nearly all the rates are of silanes and germanes, and none is of Mo, W, Ru, Rh or Ir, nor of an exchange between centres, a silylation, an addition to an oxo or a transfer of O.", "In 47 random cases with a rate, most of them small, a separate search from other random starts gave one over ten times higher in 1 (2%), by 300,000 times, and over ten times lower in 2.", "DFT refines only the potential's lowest saddle for a stage, unless that fails. "], "molecules": {"ZnCl2": {"spin": "singlet", "reacting_bonds": ["Zn–Cl 2.08 Å, order 1.10"], "charges_e": ["Zn +0.56"], "dipole_D": 0.03, "symmetry_number": 2}, "SiH4": {"spin": "singlet", "reacting_bonds": ["H–Si 1.48 Å, order 0.96"], "dipole_D": 0.0, "symmetry_number": 12}, "Zn(SiH3)Cl": {"spin": "singlet", "reacting_bonds": ["Zn–Si 2.34 Å, order 0.98"], "charges_e": ["Zn +0.42"], "dipole_D": 2.04, "symmetry_number": 3}, "HCl": {"spin": "singlet", "reacting_bonds": ["H–Cl 1.28 Å, order 0.99"], "dipole_D": 1.26, "symmetry_number": 1}}, "reaction_enthalpy_at_298_K_kJ_mol": {"ωB97M-V": 83.9, "PW6B95-D3(BJ)": 82.0, "PBE0-D3(BJ)": 76.3, "r²SCAN-D4": 81.4, "CCSD(T)": 89.8, "range": "13.5 kJ/mol, 16% of their mean size", "signs": "agree"}, "of_which_zero_point_kJ_mol": -3.0, "reaction_entropy_at_298_K_J_mol_K": 16.7, "ωB97M-V_reaction_free_energy_at_1_bar_kJ_mol": {"100 °C": 77.7, "200 °C": 76.0, "300 °C": 74.2, "400 °C": 72.3}, "paths": [{"whole_spin": "singlet", "tries": 192, "path": "The lowest found. A lower one may exist.", "stages": [{"saddle_between": "the reactants' complex and the products' complex, by descents in DFT", "imaginary_mode_cm-1": "1123i", "enthalpy_over_the_free_reactants_at_298_K_kJ_mol": {"ωB97M-V": 160.3, "PW6B95-D3(BJ)": 147.5, "PBE0-D3(BJ)": 131.2, "r²SCAN-D4": 125.8, "CCSD(T)": 156.9, "range": "34.5 kJ/mol, 24% of their mean size", "signs": "agree"}, "of_which_zero_point_kJ_mol": -5.9, "entropy_at_298_K_J_mol_K": -106.2, "parting": ["Zn–Cl 2.39 Å, order 0.56", "H–Si 1.92 Å, order 0.29"], "forming": ["Zn–Si 2.51 Å, order 0.64", "H–Cl 1.60 Å, order 0.39"], "other_bonds_between_the_two": ["Zn–H 1.76 Å, order 0.21"], "charge_on_the_first_reactants_atoms_e": -0.05, "structure_Å": "Zn 0.00 0.00 0.00; Cl -0.49 -1.70 1.14; Cl 1.99 0.55 -1.20; Si -1.09 2.16 -0.67; H -2.32 1.66 -1.34; H 0.62 1.32 -0.99; H -1.41 2.74 0.65; H -0.47 3.21 -1.52"}]}], "rates": {"°C": [100, 200, 300, 400], "log10_rate_constant_cm3_per_molecule_and_s": {"ωB97M-V": [-34.0, -29.3, -26.1, -23.9], "PW6B95-D3(BJ)": [-32.2, -27.9, -24.9, -22.9], "PBE0-D3(BJ)": [-30.0, -26.1, -23.5, -21.6], "r²SCAN-D4": [-29.2, -25.5, -23.0, -21.2], "CCSD(T)": [-33.6, -28.9, -25.8, -23.6], "range": [4.8, 3.8, 3.1, 2.7]}, "ωB97M-V_log10_chance_per_collision": [-24.7, -20.0, -16.9, -14.6], "ωB97M-V_limited_at_300_°C_by": "a saddle", "ωB97M-V_tunnelling_factor_at_the_highest_saddle": [2.5, 1.7, 1.4, 1.3]}, "run_times": ["search over shapes, conformers and spins, with the learned potential OrbMol-v2, 4 runs (2 to 6 atoms): 10 to 14 s each on 4 vCPUs (AMD EPYC, Intel Xeon).", "ωB97X-D3(BJ) relaxations and vibrations, and single points in four functionals, in PySCF, 4 runs (2 to 6 atoms): 8 to 130 s each on 4 vCPUs (AMD EPYC, Intel Xeon).", "search for a reaction's path, with the learned potential OrbMol-v2, 2 runs (8 atoms): 146 to 275 s each on 16 vCPUs (AMD EPYC).", "ωB97X-D3(BJ) saddle search and vibrations, and single points in four functionals, in PySCF (8 atoms): 519 s on 8 vCPUs (AMD EPYC).", "CCSD(T) in a triple-zeta basis, and MP2 in that and a quadruple-zeta one, in PySCF, 2 runs (6 to 8 atoms): 156 to 653 s each on 8 vCPUs (AMD EPYC).", "CCSD(T) in a triple-zeta basis, and MP2 in that and a quadruple-zeta one, in PySCF, 3 runs (2 to 5 atoms): 4 to 117 s each on 4 vCPUs (AMD EPYC, Intel Xeon)."]}